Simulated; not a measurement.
{"formula": "Au4InP10", "space_group": "R3m", "property": "plasma frequency and Fermi velocity", "method": {"name": "r²SCAN", "program": "The DFT code and BoltzTraP2 26.3.1", "known_error": "In our tests on 28 metals, its plasma frequencies missed the measured ones by 13% in the median and were mostly too high, most of all in the magnets Fe and FeSn, at 1.7 and 2.6 times the measured."}, "notes": ["BoltzTraP2 interpolated the bands from 198 irreducible k-points. The sums over the Fermi surface are at 300 K, without spin–orbit coupling. The plasma frequency is Drude's, unscreened. All electrons are taken to have one mean free path λ, which isn't calculated. Correlations that make electrons heavier are left out."], "structure": {"cell": {"a": 7.376, "c": 18.516}, "sites": [["Au", "3a", 0, 0, 0], ["Au", "9b", 0.1306, 0.8694, 0.4648], ["In", "3a", 0, 0, 0.5873], ["P", "3a", 0, 0, 0.1287], ["P", "9b", 0.158, 0.842, 0.3304], ["P", "9b", 0.1702, 0.8298, 0.8338], ["P", "9b", 0.1741, 0.8259, 0.9531]], "relaxed_in": "r²SCAN", "starting_structure": "a guess, made by putting other elements into another crystal's structure, and relaxing or resizing it with learned potentials"}, "values": {"plasma_frequency_eV": 2.08, "rms_fermi_velocity_1e5_m_per_s": 3.19, "resistivity_times_mean_free_path_1e-16_ohm_m2": 38.1, "lowest_plasma_frequency_eV": 1.26, "highest_plasma_frequency_eV": 2.39, "resistivity_times_mean_free_path_along_best_axis_1e-16_ohm_m2": 29.4, "resistivity_times_mean_free_path_along_worst_axis_1e-16_ohm_m2": 93.4}, "ground_state": {"method": "r²SCAN", "program": "dft", "energy_above_hull_meV_per_atom": 18, "magnetic_order": "none"}, "notes_on_the_results": {"notes": ["The plasma frequency is 2.39 eV in the ab plane and 1.26 along c, with a root mean square of 2.08. On their own k-mesh, these sums have 0.32 states per eV and atom at the Fermi level.", "The resistivity times λ is 29.4 × 10⁻¹⁶ Ω m² in the ab plane and 93.4 along c, with a harmonic mean of 38.1."]}, "run_times": {"this_property": ["r²SCAN single point with band energies, 5 runs (15 atoms, 196 k-points): from 15 s (bands at 40 k-points) to 52 s (bands at 320 k-points) on 16 vCPUs (AMD EPYC), summing to 2.4 min.", "BoltzTraP2, band interpolation and Boltzmann transport, 3 runs (15 atoms, 6 bands): from 2 s (40 irreducible k-points) to 3 s (198 irreducible k-points) on 4 vCPUs (Intel Xeon), summing to 7 s.", "Together these used 39 vCPU-minutes."]}}